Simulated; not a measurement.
{"property": "nucleation of a metal on a surface: a small cluster", "metal": "Ir", "atoms": 2, "substrate": "Al(111)", "series": ["Ir clusters on Al(111), by the number of atoms", "Clusters of 2 atoms on Al(111), by the metal", "Clusters of 2 Ir atoms, by the substrate"], "slab": "The slab was cut from the bulk crystal, and its lowest 32 atoms are held. Its cell has 64 atoms.", "method": "Plane-wave PAW DFT, with a dipole correction, a 3×3 k-mesh and 0.15 eV of Gaussian smearing, from which the energies are extrapolated to none. r²SCAN+rVV10 (cutoff 570 eV) chose the structures. RPBE (420 eV) and PBEsol (420 eV) relaxed those again wherever they give a value, with no wider search. Each of these has its own lattice constant. In the DFT code each final energy had a search for lower electronic states with collinear spins, which doesn't try every magnetic order. There is no spin–orbit, zero-point or thermal term, and no vibrations were calculated. The free atom is in each method's lowest state, which needn't be the real atom's.", "search": "The learned potentials PET-MAD-S v1.6.0 and PET-OMat-S v1.0.0 (with D3) relaxed 336 random, grown and altered starts, some of them as deep as the lone adatom, and any that split or came within 4.3 Å of its periodic image was dropped. r²SCAN+rVV10 at 450 eV on a 2×2 k-mesh shifted off Γ began to relax 13 of their low structures, and went on with 3, of which 2 had the full settings. A potential also chose some of the relaxations' steps, but every structure here ends on DFT's own forces (at most 0.06 eV/Å, or 0.08 in the other relaxed methods). The lone adatom was relaxed from a structure that another search had found.", "definitions": "On the learned potentials most of this metal's clusters break bonds of this surface, so flat and heaped ones aren't compared. The energies are of the lowest structure that was met by relaxing clusters onto the surface, and include any reaction, so the binding against free atoms is only a lower bound. A positive binding is a gain.", "known_errors": "This method missed our own marks against measurements. In r²SCAN+rVV10, dimers' binding on metals had a median error of 47% (0.09 eV; always guessing the measured median gives 34%), too strong in 6 of 14, with the right sign in 10 of 11 changes over 0.1 eV. Lone atoms' binding, nearly all on metals, had a median error of 26% (0.53 eV; always guessing the measured median gives 15%), too strong in 21 of 26, with the right sign in 48 of 62 changes over 0.1 eV. Whether the flat cluster of six is the lower gave the observed wetting in 50 of 59 pairs, and wrongly said 'wets' in 9 and 'does not wet' in 0, while guessing that metals alone are wetted gets 50. No nitride, silica or passivated face was among these. A search of twice the effort from another seed, on 5 random pairs of this sort, ended over 0.1 eV lower for 3 of 10 structures and as much higher for 1 (by at most 0.6 eV, or 4% of that one's binding against free atoms).", "doubts": ["Some of these results are doubtful; see the notes after them."], "energies_eV": {"binding per atom, against lone adatoms": {"r²SCAN+rVV10": 0.28, "RPBE": 0.11, "PBEsol": 0.14}, "energy per atom over the bulk metal": {"r²SCAN+rVV10": -1.25, "RPBE": -1.32, "PBEsol": -1.18}, "binding per atom, against free atoms": {"r²SCAN+rVV10": 8.82, "RPBE": 7.85, "PBEsol": 9.55}}, "agreement_on_the_sign": {"binding per atom, against lone adatoms": "all 3 methods agree"}, "structures_in_r²SCAN+rVV10": {"surface_cell_ang": [[11.28, 0.0], [5.64, 9.77]], "lowest": {"shape": "a line", "distances_between_neighbours_ang": [3.11], "each_atom's_nearest_in_the_slab_ang": ["Al 2.46, Al 2.55, Al 2.58, Al 2.60, Al 2.60, Al 2.64", "Al 2.50, Al 2.50, Al 2.52, Al 2.57, Al 2.64, Al 2.65"], "heights_over_the_clean_slab's_highest_atom_but_H_ang": [-0.32, -0.4], "slab_bonds_parted": {"Al–Al": 11}, "largest_move_of_a_slab_atom_but_H_ang": 2.2, "atoms'_Hirshfeld_moments_muB": [0.0, 0.0], "moment_of_the_cell_muB": 0.0, "work_function_eV": 4.24, "binding_within_the_cluster_lifted_off_and_frozen_eV": 1.65, "binding_of_that_frozen_cluster_to_the_slab_eV": 16.0, "distance_to_its_periodic_image_ang": 8.2, "atoms_from_its_middle_ang": ["Ir 0.63 -1.42 0.04", "Ir -0.63 1.42 -0.04"], "nearest_slab_atoms_ang": ["Al 0.02 -0.15 2.06", "Al -0.88 2.92 -2.02", "Al 0.57 0.37 -1.97", "Al 1.84 1.14 0.35", "Al 1.98 -2.05 -2.03", "Al 0.52 3.69 0.30", "Al -0.86 -2.02 -1.98", "Al 1.90 -3.67 0.31", "Al -0.87 -3.52 0.33", "Al 3.25 -1.27 0.31", "Al -2.27 3.45 0.40", "Al -2.29 0.53 -1.91", "Al -2.11 1.22 2.18", "Al -2.08 -0.96 0.38"]}}, "lone_adatom": {"binding_against_the_free_atom_eV": {"r²SCAN+rVV10": 8.54, "RPBE": 7.74, "PBEsol": 9.41}, "in_r²SCAN+rVV10": {"each_atom's_nearest_in_the_slab_ang": ["Al 2.43, Al 2.44, Al 2.44, Al 2.46, Al 2.46, Al 2.68"], "heights_over_the_clean_slab's_highest_atom_but_H_ang": [-0.49], "slab_bonds_parted": {"Al–Al": 4}, "largest_move_of_a_slab_atom_but_H_ang": 1.56, "atoms'_Hirshfeld_moments_muB": [0.0], "moment_of_the_cell_muB": 0.0, "work_function_eV": 4.13}}, "free_atom's_unpaired_electrons": {"r²SCAN+rVV10": 3.0, "RPBE": 3.0, "PBEsol": 3.0}, "bulk_metal_cohesive_energy_eV": {"r²SCAN+rVV10": 7.58, "RPBE": 6.53, "PBEsol": 8.38}, "clean_slab_in_r²SCAN+rVV10": {"work_function_eV": 4.14}, "notes_on_the_results": {"doubts": ["On the learned potentials, bonds of the slab parted under 80% of the clusters of four that were let down on it. Such structures are many, so a lower one may well have been missed, for the lone adatom too."]}, "run_times": ["search for a cluster's structures on the learned potential PET-MAD-S v1.6.0, 2 runs (65 to 66 atoms): 335 to 962 s each on 8 vCPUs (AMD EPYC).", "search for a cluster's structures on the learned potential PET-OMat-S v1.0.0, 2 runs (65 to 66 atoms): 269 to 469 s each on 8 vCPUs (AMD EPYC).", "r²SCAN+rVV10 points of a first look at a cluster (first steps chosen on PET-MAD-S v1.6.0, corrected to them), in the DFT code, 5 runs (65 to 66 atoms): 95 to 220 s each on 8 vCPUs (AMD EPYC, Intel Xeon).", "r²SCAN+rVV10 points of a first look at a cluster (first steps chosen on PET-OMat-S v1.0.0, corrected to them), in the DFT code, 2 runs (65 to 66 atoms): 159 to 185 s each on 8 vCPUs (Intel Xeon).", "r²SCAN+rVV10 points that relax a cluster, with the search for lower states (first steps chosen on PET-OMat-S v1.0.0, corrected to them), in the DFT code (66 atoms): 868 s on 16 vCPUs (Intel Xeon).", "search for a cluster's structures at the lone adatom's depth, on the learned potential PET-MAD-S v1.6.0, 2 runs (66 atoms): 97 to 135 s each on 16 vCPUs (AMD EPYC, Intel Xeon).", "search for a cluster's structures at the lone adatom's depth, on the learned potential PET-OMat-S v1.0.0, 2 runs (66 atoms): 61 to 83 s each on 16 vCPUs (AMD EPYC, Intel Xeon).", "r²SCAN+rVV10 points of a first look at a cluster (first steps chosen on PET-MAD-S v1.6.0, corrected to them), in the DFT code, 4 runs (66 atoms): 18 to 41 s each on one H100.", "r²SCAN+rVV10 points of a first look at a cluster (first steps chosen on PET-OMat-S v1.0.0, corrected to them), in the DFT code, 4 runs (66 atoms): 16 to 38 s each on one H100.", "r²SCAN+rVV10 points that relax a cluster, with the search for lower states (first steps chosen on PET-OMat-S v1.0.0, corrected to them), in the DFT code (66 atoms): 45 s on one H100.", "RPBE points that relax a cluster, with the search for lower states (first steps chosen on PET-OMat-S v1.0.0, corrected to them), in the DFT code (66 atoms): 25 s on one H100.", "PBEsol points that relax a cluster, with the search for lower states (first steps chosen on PET-OMat-S v1.0.0, corrected to them), in the DFT code (66 atoms): 32 s on one H100.", "r²SCAN+rVV10 single points of a cluster lifted off its slab, with the search for lower states, in the DFT code (2 atoms): 20 s on one H100.", "r²SCAN+rVV10 relaxation of a bulk metal in the DFT code, 2 runs (1 atoms): 7 to 12 s each on 8 vCPUs (AMD EPYC).", "r²SCAN+rVV10 relaxation of a clean slab (64 atoms): 83 s on 16 vCPUs (AMD EPYC).", "test of whether clusters break a slab's bonds, on the learned potential PET-MAD-S v1.6.0 (68 atoms): 351 s on 4 vCPUs (AMD EPYC).", "test of whether clusters break a slab's bonds, on the learned potential PET-OMat-S v1.0.0 (68 atoms): 191 s on 4 vCPUs (AMD EPYC).", "r²SCAN+rVV10 points that relax a cluster, with the search for lower states (first steps chosen on PET-MAD-S v1.6.0, corrected to them), in the DFT code (65 atoms): 318 s on 16 vCPUs (Intel Xeon).", "RPBE relaxation of a bulk metal in the DFT code, 2 runs (1 atoms): 6 to 9 s each on 8 vCPUs (AMD EPYC).", "RPBE relaxation of a clean slab, 2 runs (64 atoms): 8 to 51 s each on 16 vCPUs (AMD EPYC).", "RPBE points that relax a cluster, with the search for lower states (first steps chosen on PET-MAD-S v1.6.0, corrected to them), in the DFT code (65 atoms): 137 s on 16 vCPUs (AMD EPYC).", "PBEsol relaxation of a bulk metal in the DFT code, 2 runs (1 atoms): 5 to 8 s each on 8 vCPUs (AMD EPYC).", "PBEsol relaxation of a clean slab, 2 runs (64 atoms): 7 to 42 s each on 16 vCPUs (AMD EPYC).", "PBEsol points that relax a cluster, with the search for lower states (first steps chosen on PET-MAD-S v1.6.0, corrected to them), in the DFT code (65 atoms): 96 s on 16 vCPUs (AMD EPYC).", "r²SCAN+rVV10 points that relax a cluster, with the search for lower states, in the DFT code (65 atoms): 18 s on one H100.", "RPBE points that relax a cluster, with the search for lower states, in the DFT code (65 atoms): 14 s on one H100.", "PBEsol points that relax a cluster, with the search for lower states, in the DFT code (65 atoms): 12 s on one H100.", "r²SCAN+rVV10 single point of a clean slab, with the search for lower states, in the DFT code (64 atoms): 196 s on 16 vCPUs (Intel Xeon).", "r²SCAN+rVV10 states of a free atom in the DFT code (1 atoms): 242 s on 8 vCPUs (AMD EPYC).", "RPBE single point of a clean slab, with the search for lower states, in the DFT code (64 atoms): 65 s on 16 vCPUs (AMD EPYC).", "RPBE states of a free atom in the DFT code (1 atoms): 49 s on 8 vCPUs (AMD EPYC).", "PBEsol single point of a clean slab, with the search for lower states, in the DFT code (64 atoms): 65 s on 16 vCPUs (AMD EPYC).", "PBEsol states of a free atom in the DFT code (1 atoms): 30 s on 8 vCPUs (AMD EPYC)."]}